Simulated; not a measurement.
{"film": "amorphous In–Ga oxide (In:Ga = 1:5)", "defect": "one added O", "series": "Added O atoms in amorphous In–Ga oxide (In:Ga = 1:5), from site to site", "method": "Plane-wave PAW DFT in our DFT code, at the one k-point (¼, ¼, ¼) and at the film's own fixed lattice. r²SCAN found the structures, with the middle of a smooth cutoff at 330 eV in the searches and then at 540 eV. HSE06, DD-PBE0 and HISS are single points at those structures, at 510 eV. DD-PBE0 has 1/ε∞ = 0.298 of exact exchange, by the film's calculated ε∞, and HISS is a double range-separated hybrid. An even number of electrons was relaxed without spin, and then tested for a lower magnetic state in r²SCAN, but in the hybrids only at a peroxide's saddles with a narrow gap. \"HSE06, relaxed\" is no single point, but has each structure converged again in HSE06. At each charge DFT relaxed starting structures about the site. Where a first round of those gave a form of the wanted sort, with an even number of electrons, a learned potential proposed more. The lowest form of that sort was taken, which needn't be the lowest in the cell. Where hops were searched, it then settled, step by step, into any lower minimum that it reaches with its charge kept, either over less than 0.2 eV or, if that minimum is no hop away, by a way no higher than its lowest hop. The film wasn't annealed about it. At −2 the added O is an oxide ion like the rest, and is taken to be the one that is left over when all O are matched to the perfect film's sites by the least movement. At 0 two O are bonded, as a peroxide. The first starts lay within about 3.5 Å of the chosen O, and were followed wherever they relaxed to. The charge −1, which has one hole within 4.2 Å of the added O, was searched from their forms. A single hole counts as trapped if two atoms have at least 0.45 of its spin in r²SCAN, by Hirshfeld's moments. r²SCAN tends to spread a hole, and to distort the film too little about it. It may find none where a hybrid would, and the hybrids' single points may bind one too weakly. That, or a missed form, would make the correlation energy U too low. So a hole was also relaxed in HSE06 directly, with the metals pushed back from one O near the defect, and the spin set there. It began from r²SCAN's lowest minimum, or from the form with no hole, and r²SCAN's starts may include its result. In \"HSE06, relaxed\", levels and comparisons between sites take the lower of the two forms, unless that hole went over 4.2 Å away. Where it's over 0.1 eV the lower, those comparisons leave out the other methods' values that involve this charge, as a film's means always do. They leave out those values in every method where HSE06's hole didn't stay at the defect, and r²SCAN's lies over 0.2 eV above one that spread or went elsewhere. A hop moves the defect by over 1.5 Å, or changes which anions are bonded to each other. It keeps its charge all the way, and in r²SCAN has a barrier back of at least 0.15 eV. Ways on which the charge leaves for a band weren't aimed at, and don't count. An oxide ion often moves by pushing on the next, so any O within 3 Å of it may make that move. But where the spare's own place moves no more than 1.5 Å, it's called a rearrangement, and isn't ranked among the ion's hops. A peroxide's paths were searched without spin, so a lower one on which its two holes part would be missed. A hop's barrier is r²SCAN's highest saddle over the start, with no zero-point energy or correction for images. Where it has several, those within 0.1 eV of that one were tested too, and some lower ones, as where its prefactor is large. So was every saddle at which a peroxide's bond is over 1.6 Å long, or shared with a third O, as the hybrids raise those. Its rate adds the waiting time over any of them that lengthens the wait by a quarter or more in some method. An untested one may still be the slowest. A rate is along that one way, and counts no time in any minimum but the start. A hop's end may fall further. A single hop may be undone, so these aren't the activation energies of diffusion. Climbing-image nudged elastic bands (NEBs) ran towards the likeliest neighbouring minima. A saddle was sought at each hump, and any that converged was relaxed down both sides, until saddles, or NEBs with no hump, joined the two ends, or a few rounds had run. The lowest hops found are given, with each sort of end in turn. Rates are from harmonic transition-state theory with quantum modes and no thermal expansion, times Skodje and Truhlar's tunnelling factor for a parabolic barrier. A prefactor is one saddle's rate divided by exp(−barrier/kT), so it includes the zero-point energy, which the barrier leaves out. Every method's rate has r²SCAN's prefactor, in which any other mode within 15 cm⁻¹ of zero counts as 15. The modes are the whole cell's, at the lower cutoff. Structures and charges are r²SCAN's. A way that was still unjoined after a few rounds of NEBs was dropped, unless those put it under every joined hop, in which case more were run. In, Ga and Zn count as bonded to O, F or N within 2.65, 2.35 and 2.5 Å, and to Cl within 0.35 more. Two anions are bonded within 2.1 Å, or 2.3 with Cl. A metal's count of O leaves out an added O₂. Its bond to O is broken or made if it passes that length by 0.15 Å on both sides.", "film's_making": "The film is modelled by 8 cubic, periodic and stoichiometric cells of 180 atoms, with no surface and no hydrogen of their own. A learned potential cooled each from a melt, at 10 K/ps from 1,900 to 700 K, at no pressure. r²SCAN relaxed the cells to zero pressure, though a cube keeps a shear stress of about 1 GPa, and aged them: it put a vacancy (neutral, and +2) or a proton at each O, or a hydride beside each metal atom, relaxed, undid that and relaxed again, and kept any form that was over 0.04 eV lower with no O–O or metal–metal bond. A wider search can still find lower ones. A sputtered or ALD film isn't made so, and its structure may differ.", "known_errors": "At 14 sites of seven such defects in two compositions, r²SCAN's search was repeated with about twice the starts and paths. Two, of F and Cl in an O's place, found lower starts and hadn't ended. Of the others' 14 lowest barriers, eight stayed within 0.05 eV, and six fell, by 3 to 23%, so a lower hop is often missed. Converged again in cells four times as large, in r²SCAN at the lower cutoff, 13 barriers moved by 0.06 eV (root mean square; 4% of their mean), and one of them by about 20%. Another, which moves 26 atoms, didn't converge there. At the same structures, 94 r²SCAN barriers, none of them O₂'s, differed in VASP by 0.05 eV (root mean square; 4% of their mean), and the oxide ion's by 9%. Against the RPA at the same structures, 131 barriers of F, Cl, N₂ and the oxide ion differed by 8% in r²SCAN, 4% in HSE06, 5% in DD-PBE0 and 14% in HISS (root mean squares, over their mean of 1.3 eV). But 31 of a peroxide were on average 5% under the RPA's in r²SCAN, and 28% over it in HSE06, 33% in DD-PBE0 and 55% in HISS. These defects' prefactors weren't tested, and nor was the harmonic approximation.", "lab_check": "We know of no measured barrier or rate that is surely this defect's, so these values are unchecked.", "cell": {"atoms": "In12 Ga60 O108", "side_Å": 12.98, "film's_density_g/cm³": 5.5}, "site": "cell 2, site 98, an O that was chosen at random, apart from its cell's others", "charges": [{"charge": "−2", "start": {"it_is": "an oxide ion", "its_anions": [{"atom": "O", "Bader_charge_e": -1.34}]}, "other_charges'_lowest_forms,_with_electrons_at_the_conduction_edge": {"0": {"away_Å": 5.3, "over_this_start,_with_that_move_but_no_barrier_eV": {"r²SCAN": 2.5, "HSE06": 2.82, "DD-PBE0": 3.81, "HISS": 3.68, "HSE06, relaxed": 2.87}}, "−1": {"away_Å": 0.1, "over_this_start,_with_that_move_but_no_barrier_eV": {"r²SCAN": 1.61, "HSE06": 1.92, "DD-PBE0": 2.4, "HISS": 2.31, "HSE06, relaxed": 1.93}}}, "search": "22 relaxations at neighbouring places, 30 NEBs and 31 saddles, some of which may be the same", "hops": [{"hop": "the spare oxide ion moves on", "the_spare's_place_moves,_whichever_O_takes_it,_by_Å": 6.54, "saddles_on_the_way": 3, "film's_change": {"furthest_move": "O by 1.74 Å", "move_over_0.5_Å": "8 O, 4 Ga and 1 In", "bonds_broken": "1 In–O and 7 Ga–O", "bonds_made": "6 Ga–O"}, "saddle": {"its_unstable_mode_moves_most": "O", "moving_O's_metals": "Ga at 1.83 Å (4 O), In at 2.08 Å (5 O), Ga at 2.18 Å (5 O)", "atoms_within_3.5_Å_of_the_moving_O_xyz": "O 0.00 0.00 0.00; Ga 0.19 1.79 -0.34; In -0.55 -1.52 1.31; Ga 0.38 -0.36 -2.12; O 1.46 1.21 -1.62; Ga -2.46 -0.58 -1.00; O -1.40 0.00 -2.33; O -0.19 -0.18 2.91; O -2.85 0.19 0.62; Ga 0.83 1.31 2.48; O 0.47 -2.25 -1.86; Ga 2.92 -0.41 0.37; O 0.68 2.64 1.21; O -1.87 -2.33 -0.26; O 2.36 0.51 1.90; O 1.21 -2.64 1.08; O -0.61 3.12 -1.31", "imaginary_wavenumber_cm⁻¹": 70}, "end": {"it_is": "an oxide ion", "its_anions": [{"atom": "O", "its_metals_(and_how_many_O_each_has)": "Ga at 1.83 Å (5 O), Ga at 1.84 Å (5 O)", "Bader_charge_e": -1.3}]}, "end_over_the_start_eV": {"r²SCAN": 0.43, "HSE06": 0.39, "DD-PBE0": 0.37, "HISS": 0.37, "HSE06, relaxed": 0.39}, "barrier_eV": {"r²SCAN": 0.68, "HSE06": 0.6, "DD-PBE0": 0.57, "HSE06, relaxed": 0.6}, "barrier's_range_across_methods": {"eV": 0.23, "percent_of_their_mean": 39}, "zero-point_change_eV": 0.04, "other_saddles_that_slow_it": [{"over_r²SCAN's_highest_eV": {"r²SCAN": -0.01, "HSE06": -0.05, "DD-PBE0": -0.1, "HISS": -0.18}, "imaginary_wavenumber_cm⁻¹": 100, "zero-point_change_eV": 0.07, "prefactor_THz": {"100 °C": 1.8, "250 °C": 3.1, "400 °C": 3.9}}, {"over_r²SCAN's_highest_eV": {"r²SCAN": -0.08, "HSE06": -0.03, "DD-PBE0": -0.02, "HISS": 0.09}, "imaginary_wavenumber_cm⁻¹": 85, "zero-point_change_eV": 0.02, "prefactor_THz": {"100 °C": 30.0, "250 °C": 39.0, "400 °C": 43.0}}], "rates": {"100 °C": {"prefactor_THz": 2.1, "log10_of_the_rate_per_second": {"r²SCAN": 2.8, "HSE06": 4.2, "DD-PBE0": 4.6, "HISS": 5.9, "HSE06, relaxed": 4.1}, "range_in_decades": 3.0}, "250 °C": {"prefactor_THz": 2.8, "log10_of_the_rate_per_second": {"r²SCAN": 5.6, "HSE06": 6.6, "DD-PBE0": 6.9, "HISS": 7.9, "HSE06, relaxed": 6.6}, "range_in_decades": 2.2}, "400 °C": {"prefactor_THz": 3.2, "log10_of_the_rate_per_second": {"r²SCAN": 7.2, "HSE06": 7.9, "DD-PBE0": 8.2, "HISS": 9.0, "HSE06, relaxed": 7.9}, "range_in_decades": 1.8}}, "notes": ["Its rates count the other saddles given too, while the barrier and the prefactor beside them are those of r²SCAN's highest alone. A height over it is from single points at both saddles, as the search left them, with spin tested only at a narrow gap. Relaxed HSE06 takes HSE06's.", "Much of the cell rearranges on the way, so its barrier and prefactor may depend strongly on the cell's size."]}, {"hop": "the spare oxide ion moves on", "the_spare's_place_moves,_whichever_O_takes_it,_by_Å": 1.83, "saddles_on_the_way": 1, "film's_change": {"furthest_move": "O by 1.83 Å", "move_over_0.5_Å": "7 O, 2 Ga and 1 In", "bonds_broken": "1 In–O and 5 Ga–O", "bonds_made": "1 In–O and 3 Ga–O"}, "saddle": {"its_unstable_mode_moves_most": "O", "moving_O's_metals": "Ga at 1.81 Å (5 O), Ga at 1.86 Å (5 O)", "atoms_within_3.5_Å_of_the_moving_O_xyz": "O 0.00 0.00 0.00; Ga -1.45 0.39 -1.00; Ga 1.32 -1.31 -0.08; O 2.17 0.27 0.96; Ga 2.05 1.42 -0.51; Ga -1.56 -1.93 0.88; O -2.02 1.69 0.27; O 0.06 -2.65 0.07; O -2.56 -1.08 -0.52; Ga 1.22 0.85 2.44; O 1.81 -1.34 -1.87; O 1.11 2.23 -1.84; O -1.23 -0.92 -2.76; O -1.38 1.61 -2.41; O -0.31 0.43 3.34; O -2.61 -0.75 2.08", "imaginary_wavenumber_cm⁻¹": 164}, "end": {"it_is": "an oxide ion", "its_anions": [{"atom": "O", "its_metals_(and_how_many_O_each_has)": "Ga at 1.84 Å (5 O), Ga at 1.86 Å (5 O), Ga at 1.89 Å (5 O)", "Bader_charge_e": -1.34}]}, "end_over_the_start_eV": {"r²SCAN": 0.18, "HSE06": 0.08, "DD-PBE0": 0.04, "HISS": -0.05, "HSE06, relaxed": 0.07}, "barrier_eV": {"r²SCAN": 0.94, "HSE06": 0.87, "DD-PBE0": 0.84, "HISS": 0.77, "HSE06, relaxed": 0.87}, "barrier's_range_across_methods": {"eV": 0.17, "percent_of_their_mean": 20}, "zero-point_change_eV": 0.04, "rates": {"100 °C": {"prefactor_THz": 4.6, "log10_of_the_rate_per_second": {"r²SCAN": 0.0, "HSE06": 1.0, "DD-PBE0": 1.4, "HISS": 2.3, "HSE06, relaxed": 0.9}, "range_in_decades": 2.3}, "250 °C": {"prefactor_THz": 6.7, "log10_of_the_rate_per_second": {"r²SCAN": 3.8, "HSE06": 4.5, "DD-PBE0": 4.8, "HISS": 5.4, "HSE06, relaxed": 4.5}, "range_in_decades": 1.6}, "400 °C": {"prefactor_THz": 7.9, "log10_of_the_rate_per_second": {"r²SCAN": 5.9, "HSE06": 6.4, "DD-PBE0": 6.6, "HISS": 7.2, "HSE06, relaxed": 6.4}, "range_in_decades": 1.3}}}], "barriers_of_the_other_hops_that_were_found,_in_r²SCAN_at_the_lower_cutoff_eV": [1.58, 1.59, 1.93]}, {"charge": "0", "start": {"it_is": "a peroxide ion", "bonds": ["O–O at 1.461 Å"], "its_anions": [{"atom": "O", "its_metals_(and_how_many_O_each_has)": "Ga at 1.93 Å (4 O), Ga at 2.01 Å (5 O)", "Bader_charge_e": -0.69}, {"atom": "O", "its_metals_(and_how_many_O_each_has)": "Ga at 1.94 Å (5 O), Ga at 2.18 Å (5 O)", "Bader_charge_e": -0.73}]}, "other_charges'_lowest_forms,_with_electrons_at_the_conduction_edge": {"−1": {"away_Å": 5.4, "over_this_start,_with_that_move_but_no_barrier_eV": {"r²SCAN": -0.89, "HSE06": -0.91, "DD-PBE0": -1.41, "HISS": -1.37, "HSE06, relaxed": -0.94}}, "−2": {"away_Å": 5.3, "over_this_start,_with_that_move_but_no_barrier_eV": {"r²SCAN": -2.5, "HSE06": -2.82, "DD-PBE0": -3.81, "HISS": -3.68, "HSE06, relaxed": -2.87}}}, "search": "36 relaxations at neighbouring places, 17 NEBs and 20 saddles, some of which may be the same", "hops": [{"hop": "the O–O bond passes to another pair of O", "saddles_on_the_way": 2, "film's_change": {"furthest_move": "O by 2.10 Å", "move_over_0.5_Å": "2 O and 1 Ga", "bonds_broken": "3 Ga–O", "bonds_made": "2 Ga–O"}, "saddle": {"its_unstable_mode_moves_most": "O", "bonds": ["O–O at 1.883 Å", "O–O at 1.885 Å"], "its_anions": [{"atom": "O", "its_metals_(and_how_many_O_each_has)": "Ga at 1.88 Å (4 O), Ga at 1.91 Å (5 O)", "Bader_charge_e": -1.04}, {"atom": "O", "its_metals_(and_how_many_O_each_has)": "Ga at 1.86 Å (5 O), Ga at 1.89 Å (5 O)", "Bader_charge_e": -1.04}, {"atom": "O", "its_metals_(and_how_many_O_each_has)": "Ga at 1.86 Å (4 O), Ga at 2.22 Å (5 O)", "Bader_charge_e": -0.65}], "moving_O's_metals": "Ga at 1.86 Å (4 O), Ga at 2.22 Å (5 O)", "atoms_within_3.5_Å_of_the_moving_O_xyz": "O 0.00 0.00 0.00; Ga 0.35 -1.58 0.90; O -1.85 0.07 0.34; O 1.88 0.18 0.00; Ga -1.14 1.84 0.48; O 0.13 -0.82 2.58; O 1.04 -1.81 -1.95; O 0.05 2.23 1.91; Ga 2.40 -0.37 -1.70; O -0.92 2.55 -1.24; O 2.08 -2.22 1.00; Ga -0.57 -1.54 -2.80; Ga 0.41 0.94 3.11; O -0.57 -3.16 0.71; O -1.32 0.11 -3.02; Ga -0.26 1.61 -2.88; Ga 3.04 -0.48 1.33; O 1.47 0.69 -2.94; O -1.72 -2.41 -1.62; Ga -2.90 -0.88 1.57", "imaginary_wavenumber_cm⁻¹": 334}, "end": {"it_is": "a peroxide ion", "bonds": ["O–O at 1.449 Å"], "its_anions": [{"atom": "O", "its_metals_(and_how_many_O_each_has)": "Ga at 1.91 Å (5 O), Ga at 1.97 Å (5 O)", "Bader_charge_e": -0.72}, {"atom": "O", "its_metals_(and_how_many_O_each_has)": "Ga at 1.90 Å (5 O), Ga at 2.26 Å (5 O)", "Bader_charge_e": -0.67}]}, "end_over_the_start_eV": {"r²SCAN": 0.37, "HSE06": 0.41, "DD-PBE0": 0.43, "HISS": 0.45, "HSE06, relaxed": 0.41}, "barrier_eV": {"r²SCAN": 1.19, "HSE06": 1.62, "DD-PBE0": 1.75, "HSE06, relaxed": 1.61}, "barrier's_range_across_methods": {"eV": 0.8, "percent_of_their_mean": 49}, "zero-point_change_eV": -0.06, "rates": {"100 °C": {"prefactor_THz": 65.0, "log10_of_the_rate_per_second": {"r²SCAN": -2.3, "HSE06": -8.0, "DD-PBE0": -9.9, "HISS": -13.1, "HSE06, relaxed": -7.9}, "range_in_decades": 10.9}, "250 °C": {"prefactor_THz": 49.0, "log10_of_the_rate_per_second": {"r²SCAN": 2.2, "HSE06": -1.9, "DD-PBE0": -3.2, "HISS": -5.5, "HSE06, relaxed": -1.8}, "range_in_decades": 7.8}, "400 °C": {"prefactor_THz": 43.0, "log10_of_the_rate_per_second": {"r²SCAN": 4.7, "HSE06": 1.5, "DD-PBE0": 0.5, "HISS": -1.3, "HSE06, relaxed": 1.6}, "range_in_decades": 6.0}}}], "barriers_of_the_other_hops_that_were_found,_in_r²SCAN_at_the_lower_cutoff_eV": [1.43, 1.45, 1.53, 1.7, 2.27, 2.38], "notes": ["In r²SCAN, HSE06, DD-PBE0, HISS and relaxed HSE06, another charge's lowest form lies under the top of every hop that was found, so it may sooner change its charge in a film that has free electrons. Doing so in place may take more."]}], "note_on_the_runs": "A run of rough relaxations has up to four, with the time of all and the steps of the longest.", "run_times": ["rough r²SCAN relaxations of a search, in our DFT code, 15 runs (181 atoms): 210 to 2,059 s each on 4 vCPUs (AMD EPYC, AMD EPYC 9755, Intel Xeon).", "rough r²SCAN bands, with their saddles and descents, in our DFT code, 47 runs (181 atoms): 276 to 10,673 s each on 4 vCPUs (AMD EPYC, AMD EPYC 9755, Intel Xeon).", "r²SCAN saddle search and single point, in our DFT code, 3 runs (181 atoms): 374 to 528 s each on 8 vCPUs (AMD EPYC 9755).", "single points in HSE06, DD-PBE0, HISS, with the search for lower states, in our DFT code, 6 runs (181 atoms): 38 to 52 s each on one H100.", "HSE06 saddle search and single point, in our DFT code, 3 runs (181 atoms): 31 s each on one H100.", "r²SCAN relaxation and single point, in our DFT code, 3 runs (181 atoms): 374 to 547 s each on 8 vCPUs (AMD EPYC, AMD EPYC 9755).", "HSE06 relaxation and single point, in our DFT code, 3 runs (181 atoms): 22 to 26 s each on one H100.", "the whole cell's rough r²SCAN force constants, by finite differences, in our DFT code, 7 runs (181 atoms): 182 to 239 s each on one H100.", "single points in r²SCAN, HSE06, DD-PBE0, HISS, with the search for lower states, in our DFT code, 3 runs (181 atoms): 40 s each on one H100."]}